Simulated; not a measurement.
{"formula": "BiAlO3", "space_group": "Pcca", "property": "band gap", "method": {"name": "HSE06, without phonons or spin–orbit coupling, but for the values that name the coupling", "program": "dft", "known_error": "In our tests on 56 compounds of Tl, Pb or Bi, HSE06 without spin–orbit coupling missed the measured gap by 0.5 eV on average, and was usually too wide."}, "notes": ["HSE06's band edges were sought on its k-mesh, at points where the ground state's bands lie at or near their edges, and where its own levels pointed to a narrower gap. So a place that symmetry doesn't fix is usually taken from those bands, and is only rough.", "The change that spin–orbit coupling makes to the gap is from HSE06 made self-consistent with it.", "In our tests on 16 gaps under 4 eV, HSE06 with the coupling was 0.2 eV narrower than measured on average, and it can be 1 eV narrower in an ionic crystal.", "Coordinates of k are in the reciprocal axes of the conventional cell."], "values": {"band_gap_eV": 3.5, "gap_type": "indirect", "valence_top_at": "near k = (0.31, 0, 0)", "conduction_bottom_at": "zone-boundary point k = (0, 0.5, 0)", "least_direct_gap_eV": 3.54, "least_direct_gap_at": "zone-boundary point k = (0, 0.5, 0)", "band_gap_with_spin_orbit_eV": 3.26, "least_direct_gap_with_spin_orbit_eV": 3.3}, "structure": {"cell": {"a": 5.335, "b": 5.052, "c": 9.905}, "sites": [["Bi", "4d", 0.25, 0, 0.1094], ["Al", "4e", 0.25, 0.5, 0.3536], ["O", "4c", 0, 0.3842, 0.25], ["O", "8f", 0.1091, 0.2356, 0.9443]], "relaxed_in": "r²SCAN", "starting_structure": "a guess, made by putting other elements into another crystal's structure, and relaxing or resizing it with learned potentials"}, "ground_state": {"method": "r²SCAN", "program": "dft", "energy_above_hull_meV_per_atom": 46, "band_gap_eV": 2.82, "band_gap_with_spin_orbit_eV": 2.57, "magnetic_order": "none"}, "run_times": {"this_property": ["HSE06 single point with band energies, 2 runs (20 atoms): 13 s (18 k-points, bands at 2 k-points) and 25 s (54 k-points, bands at 5 k-points) on 16 vCPUs (AMD EPYC).", "HSE06+SOC single point with band energies (20 atoms, 18 k-points, bands at 2 k-points): 97 s on 16 vCPUs (AMD EPYC).", "Together these used 36 vCPU-minutes."]}}